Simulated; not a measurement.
{"property": "segregation of a dopant, solute or vacancy to a planar fault", "host": "TiN", "host_structure": "rock-salt", "fault": "top of the slip by 1/2[1 -1 0] on (1 1 0)", "guest": "Fe on a site of Ti", "series": ["Guests on sites of Ti at the top of the slip by 1/2[1 -1 0] on (1 1 0) in rock-salt TiN"], "definition": "A segregation energy is that of the cell with the guest at a site, less that with it at the reference, 11.4 Å from the fault's middle. A negative one means that the fault binds the guest. The crystal has slipped by 0.50 of the vector, where its energy is highest, so a negative one lowers the barrier to slip.", "method": "r²SCAN, with plane waves and PAW, in a fixed periodic cell of 120 sites, in which the faults lie 23 Å apart and the guest 7.3 Å from its images. The learned potential PET-MAD, which knows no charge, relaxed 15 starts, with the guest or its neighbours pushed off each site. r²SCAN relaxed every atom, from each ideal site, keeping each start's symmetry, with each atomic plane's centre held sideways. The plane waves faded out smoothly about a cutoff of 510 eV, with Gaussian smearing of 0.2 eV, and energies are taken to zero width. It was relaxed on 4×4×1 k-points, and its energy is on 10×10×2. The DFT code's search for lower electronic states ran on each final structure, on the coarser mesh, and included magnetic ones. PBEsol and RPBE repeated the main sites as single points on r²SCAN's structures, at 480 and 480 eV. The structures were scaled by 0.993 for PBEsol and 1.010 for RPBE, which brings the pure host to that functional's own volume. There is no spin–orbit coupling, and no vibration or temperature. Neighbours are listed out to 2.58 Å, or to 1.22 times the nearest one's distance if that is more.", "known_errors": "These segregation energies haven't been checked against measurements. Wider or longer cells, or denser k-meshes, moved the energies of ten substitutional solutes in nonmagnetic elemental metals by 0.005 eV (5%) on average, and at most by 0.02. Larger cells weren't tried in compounds. A search with three times the starts and no symmetry changed one of 13 cases drawn at random, none of them an interstitial, by over 0.01 eV. That was Ni in TiN, by 0.06, which can leave its site in several directions. A metal's expansion is an estimate, corrected by the finer mesh's stress and a guessed stiffness, and can differ by 0.05 Å from its relaxed structure's.", "segregation_energy_on_the_site_nearest_the_fault's_middle_eV": {"r2SCAN": -0.522, "PBEsol": -0.674, "RPBE": -0.573}, "agreement": "The methods agree on the sign. They span 0.152, or 26% of their mean size.", "sites": [{"height_ang": 1.0, "segregation_energy_eV": {"r2SCAN": -0.522, "PBEsol": -0.674, "RPBE": -0.573}, "r2SCAN": {"without_the_guest": {"neighbours_ang": "1 N at 1.997, 2 N at 2.047, 2 N at 2.116", "bader_charge_e": 1.76}, "neighbours_ang": "1 N at 1.961, 2 N at 2.120, 2 N at 2.159", "move_off_the_site_ang": 0.07, "bader_charge_e": 1.09, "moment_muB": 3.08, "segregation_on_the_coarser_mesh_eV": -0.524}}, {"height_ang": 2.41, "segregation_energy_eV": {"r2SCAN": 0.016, "PBEsol": -0.015, "RPBE": 0.006}, "r2SCAN": {"without_the_guest": {"neighbours_ang": "2 N at 2.065, 2 N at 2.116, 2 N at 2.128", "bader_charge_e": 1.86}, "neighbours_ang": "2 N at 2.063, 2 N at 2.133, 2 N at 2.232", "move_off_the_site_ang": 0.1, "bader_charge_e": 1.27, "moment_muB": 3.29, "segregation_on_the_coarser_mesh_eV": 0.006}}, {"height_ang": 3.91, "segregation_energy_eV": {"r2SCAN": 0.013}, "r2SCAN": {"without_the_guest": {"neighbours_ang": "2 N at 2.116, 4 N at 2.124", "bader_charge_e": 1.81}, "neighbours_ang": "2 N at 2.137, 4 N at 2.169", "move_off_the_site_ang": 0.02, "bader_charge_e": 1.23, "moment_muB": 3.27, "segregation_on_the_coarser_mesh_eV": 0.011}}, {"height_ang": 9.9, "segregation_energy_eV": {"r2SCAN": 0.01}, "r2SCAN": {"without_the_guest": {"neighbours_ang": "6 N at 2.116", "bader_charge_e": 1.83}, "neighbours_ang": "2 N at 2.140, 4 N at 2.156", "move_off_the_site_ang": 0.0, "bader_charge_e": 1.25, "moment_muB": 3.3, "segregation_on_the_coarser_mesh_eV": 0.004}}, {"height_ang": 11.39, "role": "the reference", "stands_at_eV": 0.0, "r2SCAN": {"without_the_guest": {"neighbours_ang": "6 N at 2.116", "bader_charge_e": 1.83}, "neighbours_ang": "2 N at 2.143, 4 N at 2.153", "move_off_the_site_ang": 0.0, "bader_charge_e": 1.25, "moment_muB": 3.3}}], "relaxation_volume_at_the_reference_from_the_cell's_pressure_r2SCAN_ang3": -0.2, "clean_fault_r2SCAN": {"energy_mJ_per_m2": 1446, "expansion_along_the_normal_ang": 0.37, "volume_for_each_site_ang3": 9.63}, "perfect_crystal_r2SCAN": {"space_group": "Fm-3m (225)", "unstrained_cell_to_which_the_indices_refer": {"a_ang": 4.232, "b_ang": 4.232, "c_ang": 4.232, "alpha": 90.0, "beta": 90.0, "gamma": 90.0}, "bulk_modulus_at_fixed_shape_and_sites_GPa": 296}, "structures_r2SCAN": {"about": "The atoms are those nearest the guest, in Å from it, with z along the fault's normal.", "cell_ang": [[5.985, -4.232, 0.0], [5.985, 4.232, 0.0], [0.0, -2.116, 22.804]], "at_a_height_of_1.0_ang": ["Fe 0.000 0.000 0.000", "N 0.000 0.000 -1.961", "N -1.510 0.000 1.488", "N 1.510 0.000 1.488", "N 0.000 2.158 0.062", "N 0.000 -2.159 0.061", "Ti 0.000 2.081 -1.922", "Ti 0.000 -2.081 -1.922", "Ti 0.000 -0.001 2.935", "Ti 2.953 0.000 0.088", "Ti -2.953 0.000 0.088", "Ti -1.490 2.105 1.468", "Ti 1.490 2.105 1.468", "Ti -1.490 -2.105 1.466", "Ti 1.490 -2.105 1.466", "N 2.985 -0.001 -1.922", "N -2.985 -0.001 -1.922", "N 0.000 2.116 2.981", "N 0.000 -2.116 2.982", "N -2.993 -2.116 0.052", "N 2.993 -2.116 0.052", "Ti -1.501 0.000 -3.351", "Ti 1.501 0.000 -3.351"], "at_the_reference": ["Fe 0.000 0.000 0.000", "N 0.000 -2.143 0.000", "N 0.000 2.143 0.000", "N 1.525 0.000 -1.520", "N -1.525 0.000 1.520", "N 1.525 0.000 1.520", "N -1.525 0.000 -1.520", "Ti 1.491 -2.103 1.487", "Ti 1.490 -2.103 -1.487", "Ti -1.490 2.103 1.487", "Ti -1.491 2.103 -1.487", "Ti 1.490 2.103 1.487", "Ti 1.491 2.103 -1.487", "Ti -1.491 -2.103 1.487", "Ti -1.490 -2.103 -1.487", "Ti 0.000 0.000 -2.980", "Ti 2.980 0.000 0.000", "Ti 0.000 0.000 2.980", "Ti -2.980 0.000 0.000", "N 0.000 -2.115 2.989", "N 0.000 -2.115 -2.989", "N 0.000 2.115 2.989", "N 0.000 2.115 -2.989", "N -2.993 2.116 0.000", "N 2.993 2.116 0.000"]}, "run_times": ["r²SCAN relaxation of the perfect crystal, in the DFT code (2 atoms): 21 s on 8 vCPUs (AMD EPYC).", "r²SCAN single points of the perfect crystal, in the DFT code (30 atoms): 442 s on 8 vCPUs (AMD EPYC).", "r²SCAN relaxations and single points along a slip, in the DFT code, 6 runs (30 atoms): 153 to 212 s each on 16 vCPUs (AMD EPYC).", "a search of a guest's sites and forms on the learned potential PET-MAD (120 atoms): 50 s on 16 vCPUs (AMD EPYC).", "r²SCAN runs of the wide cell without a guest, in the DFT code, 2 runs (120 atoms): 244 to 891 s each on 16 vCPUs (AMD EPYC, Intel Xeon).", "r²SCAN relaxation and single point of a guest at one site, in the DFT code, 4 runs (120 atoms): 52 to 65 s each on one H100.", "r²SCAN relaxation and single point of a guest at one site, in the DFT code (120 atoms): 992 s on 16 vCPUs (AMD EPYC).", "PBEsol search for the perfect crystal's volume, in the DFT code (2 atoms): 8 s on 8 vCPUs (AMD EPYC).", "PBEsol single points on r²SCAN's structures, in the DFT code, 3 runs (120 atoms): 435 to 1,238 s each on 16 vCPUs (AMD EPYC 9755, Intel Xeon 6975P-C, Intel Xeon Platinum 8488C).", "RPBE search for the perfect crystal's volume, in the DFT code (2 atoms): 6 s on 8 vCPUs (AMD EPYC).", "RPBE single points on r²SCAN's structures, in the DFT code, 3 runs (120 atoms): 446 to 837 s each on 16 vCPUs (AMD EPYC, Intel Xeon, Intel Xeon 6975P-C)."]}